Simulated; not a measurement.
{"formula": "CrSiS3", "space_group": "R-3", "property": "magnetic ground state among collinear orders", "method": {"name": "r²SCAN+rVV10", "program": "dft", "known_error": "On insulators without a U in our tests, it told rightly whether a magnet has a net moment or is an antiferromagnet in 124 of 135, missed measured ordered moments by 0.4 μB on average, and gave an order to 9 of 22 that really have none. Its competing phases and elements may have used one too. Put on one zero, their energies agreed within 0.13 meV per atom in nine of ten, but about one magnetic run in fifty ended in another state."}, "notes": ["The moments are spins alone, and a site's is that within a sphere whose radius is about 0.4 of its atom's shortest bond.", "Without a U, the gap in r²SCAN+rVV10 of a compound with moments on an open d shell can be several times too narrow."], "caution": "Some of these results are doubtful; see the notes after them.", "values": {"magnetic_order": "antiferromagnetic", "kind_of_order_is_decided_in_this_method": true, "net_moment_μB_per_formula_unit": 0.0, "site_moments_μB": {"Cr": [2.76, -2.76]}, "list_of_orders": [{"order": "the ground state's order (spins opposed in all of the Cr–Cr pairs at 3.42 Å and all at 6.21 Å)", "energy_meV_per_magnetic_atom": -28}, {"order": "spins opposed in all of the Cr–Cr pairs at 3.42 Å and none at 6.21 Å", "energy_meV_per_magnetic_atom": -26}, {"order": "spins opposed in 2/3 of the Cr–Cr pairs at 3.42 Å and all at 6.21 Å", "energy_meV_per_magnetic_atom": -18.5}, {"order": "spins opposed in 2/3 of the Cr–Cr pairs at 3.42 Å and none at 6.21 Å", "energy_meV_per_magnetic_atom": -17.2}, {"order": "parallel spins", "energy_meV_per_magnetic_atom": 0}]}, "structure": {"cell": {"a": 5.894, "c": 18.845}, "sites": [["Cr", "6c", 0, 0, 0.1663], ["Si", "6c", 0, 0, 0.4414], ["S", "18f", 0.0014, 0.356, 0.4179]], "relaxed_in": "r²SCAN+rVV10", "starting_structure": "a guess, made by putting other elements into another crystal's structure, and relaxing or resizing it with learned potentials"}, "ground_state": {"method": "r²SCAN+rVV10", "program": "dft", "energy_above_hull_meV_per_atom": 25}, "notes_on_the_results": {"notes": ["By their coarse meshes of k-points, the list's energies can be several meV off.", "Spins are opposed in all of the Cr–Cr pairs at 3.40 Å. The spins form alternating (101) layers, 1.6 to 3.3 Å apart.", "This is the lowest state found from 14 collinear starts. The list's distances and energies, per Cr, are from rougher runs with fewer k-points, on the structure relaxed from parallel spins. With the two compared states relaxed and with the full k-points, this state lies 32 meV per Cr below parallel spins. The list leaves out further states, from −6.8 up."]}}